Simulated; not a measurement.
{"material": "C2/c CaGa₄O₇(100) on P4₂/mnm GeO₂(100)", "family": "junctions of semiconductors and insulators", "design": {"substrate": "GeO2", "film": "CaGa4O7", "fit": 1}, "method": "One abrupt interface between two stoichiometric slabs in vacuum, at 0 K, with the film strained to the substrate. Indices are on the axes of each space group's standard setting. Each crystal was relaxed beforehand in r²SCAN+rVV10 in VASP. The learned potential PET-MAD ranked its faces and endings, and with D3 chose the arrangement, and but for magnetic metals and some other magnets set the film's thinning and inner displacements and each slab's far face, which DFT holds as they are. r²SCAN+rVV10 in our DFT code (PAW, 480 eV, dipole correction) relaxed up to 6 Å on each side of the interface, and the same atoms of each slab alone, for up to three pairs of endings. The values are those of the pair with the highest work of separation less the cost of its two cuts, which is the potential's less what the bare slabs gain in DFT. Band edges are those of the unstrained bulk crystals in HSE06, plus any spin–orbit shift from r²SCAN in VASP, lined up by the atoms' potentials in each slab's middle, and followed to the interface along any field there.", "check_against_measurements": {"summary": "The valence offsets were compared with published measurements on 103 pairs, whatever face was measured, and the conduction offsets on 40, many of them derived from measured gaps. They were 0.91 and 0.93 eV off (root mean square). Half of the valence offsets were within 0.38 eV, but 19 missed by over 1 eV, and the worst by 3.9 eV. Sorted afterwards, those with a face that is said to be made neutral by a partly filled plane, or with a warning of a field, did no better than predicting no change, and those with a gap of over 6 eV were about 1.2 eV off. The work and the dipole are unchecked. About a fifth of the library was added after this comparison: most of its magnets, ordered alloys and semimetals, every crystal of over 24 atoms, and those with Pr, Nd or a noble gas.", "properties": {"valence offset": {"bar": "missed, with a mean error in a change of 0.92 eV, against a bar of 0.35 and 1.76 for predicting no change", "least_change_taken_as_resolved": "0.95 eV"}, "conduction offset": {"bar": "missed, with a mean error in a change of 0.70 eV, against a bar of 0.35 and 1.42 for predicting no change", "least_change_taken_as_resolved": "0.95 eV"}}}, "warnings": ["Nothing tests how far the two crystals would react in time, or whether this interface could be grown. Other faces, endings or oxygen contents can give very different values."], "caution": "Some of these results are doubtful; see the notes after them.", "substrate": {"formula": "GeO2", "space_group": "P4_2/mnm", "lattice_lengths_A": [4.4, 4.4, 2.875], "face": "(100)", "cells_in_the_ending": 1, "outer_planes_before_relaxing": "O, Ge at 0.9 Å, O at 1.7 Å, O at 2.2 Å", "on_the_relaxed_bare_face": "each element's outermost atom lies at a depth of 0.0 Å for O and 1.0 Å for Ge", "hse06_gap_eV": 3.75, "r2scan_rvv10_gap_without_spin_orbit_coupling_eV": 2.51, "spin_orbit_coupling_included": true, "bare_ionisation_energy_eV": 9.57, "bare_electron_affinity_eV": 5.82}, "film": {"formula": "CaGa4O7", "space_group": "C2/c", "lattice_lengths_A": [13.099, 9.117, 5.619], "face": "(100)", "cells_in_the_ending": 1, "outer_planes_before_relaxing": "O₂, Ga₂ at 0.4 Å, Ga₂O₄ at 1.0 Å, Ca₂O₂ at 2.4 Å", "on_the_relaxed_bare_face": "each element's outermost atom lies at a depth of 0.0 Å for O, 0.7 Å for Ga and 2.3 Å for Ca", "note": "The lattice lengths are the unstrained crystal's, and the bare levels the strained film's.", "hse06_gap_eV": 4.48, "r2scan_rvv10_gap_without_spin_orbit_coupling_eV": 3.27, "spin_orbit_coupling_included": true, "bare_ionisation_energy_eV": 7.98, "bare_electron_affinity_eV": 3.5}, "fit": "1 cell of CaGa₄O₇(100) on 4 of GeO₂(100), with [001] along [001], in 50.6 Å² and 168 atoms; the film is strained by +2.4% and −3.5% in the plane and +1.0% along its normal", "values": {"valence_offset_eV": 0.8, "conduction_offset_eV": 1.53, "work_of_separation_J_per_m2": 1.63, "shortest_distance_across_A": 1.9, "interface_dipole_eV": -0.79, "alignment": "staggered (type II), with the lower conduction edge in GeO₂ and the higher valence edge in CaGa₄O₇"}, "standard_errors": {}, "definitions": {"valence_offset_eV": "The film's valence edge less the substrate's.", "conduction_offset_eV": "The film's conduction edge less the substrate's.", "work_of_separation_J_per_m2": "The energy to part the interface into two relaxed slabs, with the film still strained.", "shortest_distance_across_A": "The shortest distance between an atom of the substrate and one of the film.", "interface_dipole_eV": "How far joining raises the film's levels against the substrate's, from where a common vacuum level puts them."}, "search": ["the learned potential PET-MAD, with D3's dispersion, relaxed 32 placings of 3 pairs of endings, and has a work of separation of 1.56 J/m² for this one", "GeO₂ ends, before relaxing and in one cell of its face, in O, Ge at 0.9 Å, O at 1.7 Å, O at 2.2 Å", "CaGa₄O₇ ends, before relaxing and in one cell of its face, in O₂, Ga₂ at 0.4 Å, Ga₂O₄ at 1.0 Å, Ca₂O₂ at 2.4 Å"], "other_endings": ["in the same DFT with CaGa₄O₇ ending in Ca₂O₂, Ga₂O₄ at 1.5 Å, Ga₂ at 2.0 Å, O₂ at 2.4 Å, which ranks 0.28 J/m² behind: valence offset +0.18 eV, conduction offset +0.92 eV, dipole −2.46 eV and work of separation 1.40 J/m², with a bare ionisation energy of 6.93 eV for CaGa₄O₇ and O–Ge nearest across (its joined cell's furthest atom, of O, moved 1.27 Å; less sure, for a field in a slab and a rearranged joined cell)", "in the same DFT with CaGa₄O₇ ending in CaO, Ga₂O₄ at 1.5 Å, Ga₂ at 2.0 Å, O₂ at 2.4 Å (the cut goes through a plane of Ca₂O₂, and leaves it partly filled, with CaO), which ranks 0.47 J/m² behind: valence offset +0.18 eV, conduction offset +0.92 eV, dipole −2.16 eV and work of separation 1.03 J/m², with a bare ionisation energy of 7.23 eV for CaGa₄O₇ and O–Ge nearest across (its joined cell's furthest atom, of Ca, moved 2.13 Å; less sure, for a rearranged joined cell)"], "bonding": "shortest distance across 1.90 Å (O–Ge, the film's atom first); contacts within 1.17 times their covalent radii and 0.7 Å of both atoms' shortest: O–Ge 4.0 per nm² at 1.90–1.95 Å, Ga–O 4.0 per nm² at 1.91–1.95 Å", "structure": {"cell_A": [[5.751, 0.0, 0.0], [0.0, 8.799, 0.0], [0.0, 0.0, 50.4]], "symbols": "O Ge O O Ge O O Ge O O Ge O O Ge O O Ge O O Ge O O Ge O O Ge O O Ge O O Ge O O Ge O O Ge O O Ge O O Ge O O Ge O O Ge O O Ge O O Ge O O Ge O O Ge O O Ge O O Ge O O Ge O O Ge O O Ge O O Ge O O Ge O O Ge O O Ge O O Ge O O Ge O O O Ga Ga Ga Ga O O O O Ca Ca O O O O O O Ga Ga Ga Ga O O O O Ga Ga Ga Ga O O O O Ca Ca O O O O O O Ga Ga Ga Ga O O O O Ga Ga Ga Ga O O O O Ca Ca O O O O O O Ga Ga Ga Ga O O", "substrate_atoms": 96, "positions_from_the_learned_potential_A": [[5.75, 1.6, 7.34], [1.44, 2.12, 8.31], [0.0, 3.2, 9.08], [1.44, 0.92, 9.69], [0.0, 0.0, 10.51], [1.44, 3.54, 11.35], [5.75, 1.34, 11.86], [1.44, 2.2, 12.71], [0.0, 3.06, 13.57], [1.44, 0.86, 14.06], [0.0, 0.0, 14.91], [1.44, 3.54, 15.77], [0.0, 1.34, 16.26], [1.44, 2.2, 17.11], [0.0, 3.06, 17.97], [1.44, 0.86, 18.46], [0.0, 0.0, 19.31], [1.44, 3.53, 20.19], [0.0, 1.32, 20.69], [1.44, 2.13, 21.54], [5.74, 3.06, 22.36], [1.44, 0.9, 23.0], [5.73, 8.75, 23.86], [1.35, 3.88, 24.65], [5.75, 6.0, 7.34], [1.44, 6.52, 8.31], [0.0, 7.6, 9.08], [1.44, 5.32, 9.69], [0.0, 4.4, 10.51], [1.44, 7.94, 11.35], [5.75, 5.74, 11.86], [1.44, 6.6, 12.71], [0.0, 7.46, 13.57], [1.44, 5.26, 14.06], [0.0, 4.4, 14.91], [1.44, 7.94, 15.77], [0.0, 5.74, 16.26], [1.44, 6.6, 17.11], [0.0, 7.46, 17.97], [1.44, 5.26, 18.46], [0.0, 4.4, 19.31], [1.44, 7.96, 20.14], [5.75, 5.75, 20.67], [1.44, 6.68, 21.49], [0.0, 7.53, 22.34], [1.43, 5.39, 22.87], [5.74, 4.37, 23.56], [1.48, 7.8, 24.55], [2.87, 1.6, 7.34], [4.31, 2.12, 8.31], [2.88, 3.2, 9.08], [4.31, 0.92, 9.69], [2.88, 0.0, 10.51], [4.31, 3.54, 11.35], [2.88, 1.34, 11.86], [4.31, 2.2, 12.71], [2.88, 3.06, 13.57], [4.31, 0.86, 14.06], [2.88, 0.0, 14.91], [4.31, 3.54, 15.77], [2.88, 1.34, 16.26], [4.31, 2.2, 17.11], [2.88, 3.06, 17.97], [4.31, 0.86, 18.46], [2.88, 0.0, 19.31], [4.31, 3.53, 20.19], [2.87, 1.32, 20.7], [4.31, 2.15, 21.51], [2.86, 3.05, 22.38], [4.34, 0.97, 22.96], [2.94, 0.01, 23.83], [4.26, 3.88, 24.66], [2.87, 6.0, 7.34], [4.31, 6.52, 8.31], [2.88, 7.6, 9.08], [4.31, 5.32, 9.69], [2.88, 4.4, 10.51], [4.31, 7.94, 11.35], [2.88, 5.74, 11.86], [4.31, 6.6, 12.71], [2.88, 7.46, 13.57], [4.31, 5.26, 14.06], [2.88, 4.4, 14.91], [4.31, 7.94, 15.77], [2.88, 5.74, 16.26], [4.31, 6.6, 17.11], [2.88, 7.46, 17.97], [4.31, 5.26, 18.46], [2.88, 4.4, 19.31], [4.32, 7.96, 20.15], [2.88, 5.76, 20.67], [4.31, 6.67, 21.51], [2.88, 7.54, 22.32], [4.29, 5.36, 22.89], [2.79, 4.35, 23.61], [4.3, 7.88, 24.57], [4.72, 0.64, 43.06], [1.84, 2.14, 43.06], [3.34, 6.66, 42.44], [0.46, 4.91, 42.45], [3.08, 1.0, 42.42], [0.2, 1.78, 42.42], [5.09, 6.36, 42.28], [2.22, 5.22, 42.29], [2.33, 8.07, 42.24], [5.2, 3.51, 42.24], [3.43, 3.85, 40.75], [0.55, 7.73, 40.75], [3.19, 1.66, 40.65], [0.31, 1.12, 40.65], [1.61, 3.66, 39.36], [4.48, 7.93, 39.35], [4.74, 5.16, 39.32], [1.86, 6.42, 39.32], [1.09, 1.93, 39.24], [3.96, 0.85, 39.24], [0.72, 5.09, 38.7], [3.59, 6.49, 38.7], [5.15, 1.93, 38.29], [2.28, 0.85, 38.29], [0.68, 5.25, 36.83], [3.56, 6.33, 36.83], [5.03, 2.12, 36.42], [2.15, 0.66, 36.43], [4.78, 5.25, 35.92], [1.9, 6.33, 35.92], [1.01, 1.98, 35.82], [3.88, 0.8, 35.82], [4.12, 3.58, 35.82], [1.25, 8.0, 35.82], [5.22, 8.4, 34.36], [2.34, 3.17, 34.36], [5.22, 6.1, 34.36], [2.34, 5.48, 34.36], [3.43, 8.0, 32.91], [0.56, 3.58, 32.9], [0.8, 0.8, 32.9], [3.67, 1.98, 32.91], [2.77, 6.33, 32.81], [5.65, 5.25, 32.81], [2.53, 0.66, 32.3], [5.4, 2.12, 32.3], [1.12, 6.33, 31.9], [4.0, 5.25, 31.9], [2.45, 0.82, 30.43], [5.31, 1.99, 30.42], [0.98, 6.59, 30.05], [3.85, 5.01, 30.06], [0.8, 0.9, 29.51], [3.67, 1.9, 29.46], [2.69, 6.32, 29.47], [5.55, 5.28, 29.44], [0.05, 8.06, 29.58], [2.96, 3.55, 29.5], [1.2, 4.1, 28.06], [4.09, 7.49, 28.08], [1.35, 1.85, 28.03], [4.19, 0.93, 27.98], [4.89, 3.37, 27.15], [1.97, 8.06, 27.26], [2.64, 5.41, 26.56], [5.56, 6.15, 26.57], [4.46, 1.77, 26.37], [1.61, 0.88, 26.52], [4.33, 4.85, 26.34], [1.47, 6.75, 26.14], [2.95, 1.32, 25.31], [0.12, 1.07, 25.4]], "relaxed_positions_A": [[5.75, 1.6, 7.34], [1.44, 2.12, 8.31], [0.0, 3.2, 9.08], [1.44, 0.92, 9.69], [0.0, 0.0, 10.51], [1.44, 3.54, 11.35], [5.75, 1.34, 11.86], [1.44, 2.2, 12.71], [0.0, 3.06, 13.57], [1.44, 0.86, 14.06], [0.0, 0.0, 14.91], [1.44, 3.54, 15.77], [0.0, 1.34, 16.26], [1.44, 2.2, 17.11], [0.0, 3.06, 17.97], [1.44, 0.86, 18.46], [0.0, 0.0, 19.31], [1.44, 3.52, 20.18], [0.0, 1.31, 20.68], [1.44, 2.13, 21.54], [5.74, 3.06, 22.33], [1.44, 0.9, 22.99], [5.74, 8.74, 23.86], [1.34, 3.83, 24.64], [5.75, 6.0, 7.34], [1.44, 6.52, 8.31], [0.0, 7.6, 9.08], [1.44, 5.32, 9.69], [0.0, 4.4, 10.51], [1.44, 7.94, 11.35], [5.75, 5.74, 11.86], [1.44, 6.6, 12.71], [0.0, 7.46, 13.57], [1.44, 5.26, 14.06], [0.0, 4.4, 14.91], [1.44, 7.94, 15.77], [0.0, 5.74, 16.26], [1.44, 6.6, 17.11], [0.0, 7.46, 17.97], [1.44, 5.26, 18.46], [0.0, 4.4, 19.31], [1.44, 7.96, 20.13], [5.75, 5.75, 20.67], [1.45, 6.68, 21.49], [0.0, 7.53, 22.32], [1.42, 5.39, 22.86], [5.73, 4.36, 23.56], [1.48, 7.79, 24.53], [2.87, 1.6, 7.34], [4.31, 2.12, 8.31], [2.88, 3.2, 9.08], [4.31, 0.92, 9.69], [2.88, 0.0, 10.51], [4.31, 3.54, 11.35], [2.88, 1.34, 11.86], [4.31, 2.2, 12.71], [2.88, 3.06, 13.57], [4.31, 0.86, 14.06], [2.88, 0.0, 14.91], [4.31, 3.54, 15.77], [2.88, 1.34, 16.26], [4.31, 2.2, 17.11], [2.88, 3.06, 17.97], [4.31, 0.86, 18.46], [2.88, 0.0, 19.31], [4.31, 3.51, 20.17], [2.87, 1.31, 20.69], [4.31, 2.15, 21.52], [2.86, 3.06, 22.37], [4.34, 0.96, 22.96], [2.93, 0.01, 23.83], [4.26, 3.86, 24.64], [2.87, 6.0, 7.34], [4.31, 6.52, 8.31], [2.88, 7.6, 9.08], [4.31, 5.32, 9.69], [2.88, 4.4, 10.51], [4.31, 7.94, 11.35], [2.88, 5.74, 11.86], [4.31, 6.6, 12.71], [2.88, 7.46, 13.57], [4.31, 5.26, 14.06], [2.88, 4.4, 14.91], [4.31, 7.94, 15.77], [2.88, 5.74, 16.26], [4.31, 6.6, 17.11], [2.88, 7.46, 17.97], [4.31, 5.26, 18.46], [2.88, 4.4, 19.31], [4.32, 7.96, 20.15], [2.88, 5.75, 20.66], [4.31, 6.66, 21.51], [2.88, 7.55, 22.3], [4.28, 5.35, 22.89], [2.78, 4.34, 23.62], [4.3, 7.88, 24.55], [4.73, 0.63, 43.04], [1.85, 2.13, 43.05], [3.35, 6.66, 42.43], [0.47, 4.91, 42.43], [3.09, 0.99, 42.4], [0.21, 1.78, 42.4], [5.1, 6.35, 42.27], [2.23, 5.22, 42.27], [2.34, 8.07, 42.22], [5.21, 3.5, 42.23], [3.44, 3.84, 40.73], [0.56, 7.73, 40.73], [3.2, 1.66, 40.64], [0.32, 1.11, 40.63], [1.62, 3.65, 39.34], [4.49, 7.92, 39.34], [4.75, 5.16, 39.3], [1.87, 6.41, 39.3], [1.1, 1.93, 39.22], [3.98, 0.85, 39.22], [0.73, 5.08, 38.68], [3.61, 6.49, 38.68], [5.16, 1.93, 38.27], [2.29, 0.85, 38.27], [0.69, 5.24, 36.81], [3.57, 6.33, 36.81], [5.04, 2.12, 36.41], [2.16, 0.66, 36.41], [4.79, 5.24, 35.9], [1.92, 6.33, 35.9], [1.02, 1.98, 35.81], [3.89, 0.8, 35.81], [4.14, 3.58, 35.8], [1.26, 8.0, 35.81], [5.23, 8.4, 34.35], [2.35, 3.17, 34.35], [5.23, 6.09, 34.35], [2.35, 5.48, 34.35], [3.44, 8.0, 32.89], [0.57, 3.57, 32.89], [0.81, 0.8, 32.89], [3.68, 1.97, 32.89], [2.78, 6.33, 32.79], [5.66, 5.24, 32.79], [2.54, 0.65, 32.28], [5.41, 2.12, 32.28], [1.14, 6.33, 31.88], [4.01, 5.25, 31.88], [2.47, 0.8, 30.41], [5.33, 2.0, 30.4], [0.96, 6.59, 30.04], [3.84, 4.99, 30.06], [0.81, 0.9, 29.51], [3.69, 1.88, 29.45], [2.65, 6.26, 29.42], [5.52, 5.31, 29.39], [0.05, 8.07, 29.57], [2.95, 3.52, 29.49], [1.2, 4.09, 28.07], [4.09, 7.48, 28.11], [1.33, 1.84, 28.01], [4.16, 0.91, 27.96], [4.89, 3.36, 27.15], [1.97, 8.04, 27.24], [2.62, 5.37, 26.49], [5.54, 6.15, 26.53], [4.47, 1.76, 26.37], [1.63, 0.86, 26.52], [4.32, 4.84, 26.33], [1.46, 6.73, 26.13], [2.96, 1.3, 25.3], [0.12, 1.06, 25.39]], "largest_force_eV_per_A": 0.201}, "notes_on_the_results": {"warnings": ["The slab of CaGa₄O₇ carries a field, by which its levels are put 0.15 eV lower at the interface than in its middle. The values are less sure for that."]}, "run_times": ["structure search with the learned potential PET-MAD and D3 (168 atoms): 750 s on 16 vCPUs (AMD EPYC).", "r²SCAN+rVV10 potentials and edges of a bulk crystal in our DFT code, 2 runs (6 to 24 atoms): 4 to 10 s each on 16 vCPUs (AMD EPYC).", "HSE06 band edges of a bulk crystal in our DFT code (6 atoms): 5 s on 16 vCPUs (AMD EPYC).", "HSE06 band edges of a bulk crystal in our DFT code (24 atoms): 11 s on 60 vCPUs (AMD EPYC).", "r²SCAN+rVV10 relaxation of a slab in our DFT code, 7 runs (72 to 168 atoms): 53 to 1,555 s each on 16 vCPUs (AMD EPYC).", "r²SCAN+rVV10 single point of a slab in our DFT code, 7 runs (72 to 168 atoms): 38 to 295 s each on 16 vCPUs (AMD EPYC, Intel Xeon)."]}